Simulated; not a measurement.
{"formula": "Ca4MgB3N6", "space_group": "Im-3m", "property": "plasma frequency and Fermi velocity", "method": {"name": "r²SCAN", "program": "The DFT code and BoltzTraP2 26.3.1", "known_error": "In our tests on 28 metals, its plasma frequencies missed the measured ones by 13% in the median and were mostly too high, most of all in the magnets Fe and FeSn, at 1.7 and 2.6 times the measured."}, "notes": ["BoltzTraP2 interpolated the bands from 56 irreducible k-points. The sums over the Fermi surface are at 300 K, without spin–orbit coupling. The plasma frequency is Drude's, unscreened. All electrons are taken to have one mean free path λ, which isn't calculated. Correlations that make electrons heavier are left out."], "values": {"plasma_frequency_eV": 1.68, "rms_fermi_velocity_1e5_m_per_s": 1.43, "resistivity_times_mean_free_path_1e-16_ohm_m2": 28.9}, "structure": {"cell": {"a": 7.111}, "sites": [["Ca", "8c", 0.25, 0.25, 0.25], ["Mg", "2a", 0, 0, 0], ["B", "6b", 0, 0.5, 0.5], ["N", "12e", 0.3109, 0, 0]], "relaxed_in": "r²SCAN", "starting_structure": "a guess, made by putting other elements into another crystal's structure, and relaxing or resizing it with learned potentials"}, "ground_state": {"method": "r²SCAN", "program": "dft", "energy_above_hull_meV_per_atom": 33, "magnetic_order": "none"}, "notes_on_the_results": {"notes": ["On their own k-mesh, these sums have 0.68 states per eV and atom at the Fermi level.", "The remaining notes are on the crystal's structure and ground state.", "The ground state's Fermi level lies about 1.1 eV above a gap of about 2.9 eV, with 1 electron between them for every 14 atoms."]}, "run_times": {"this_property": ["r²SCAN single point with band energies, 2 runs (14 atoms, 7×7×7 k-mesh): 11 s (bands at 29 k-points) and 15 s (bands at 56 k-points) on 4 vCPUs (AMD EPYC).", "r²SCAN single point with band energies (14 atoms, 7×7×7 k-mesh, bands at 320 k-points): 18 s on 16 vCPUs (AMD EPYC).", "BoltzTraP2, band interpolation and Boltzmann transport, 2 runs (14 atoms, 6 bands): 3 s (29 irreducible k-points) and 3 s (56 irreducible k-points) on 4 vCPUs (Intel Xeon).", "Together these used 6.9 vCPU-minutes."]}}